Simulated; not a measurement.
{"title": "Ordered monolayers of R–OH (R = octyl) on bare wurtzite ZnO(10-10)", "method": "Plane-wave PAW DFT in VASP 6.6.1, at 0 K with no vibrations. rev-vdW-DF2 relaxed the structures, and r²SCAN+rVV10, optB88-vdW and BEEF-vdW are single points on those. The three vdW-DFs use VASP's recommended PAW datasets at 500 eV, and r²SCAN+rVV10 harder ones at 600 eV. The single points have real-space projectors, a dipole correction and on a metal a finer mesh of k-points than the relaxations. Smearing is Gaussian, of 0.15 eV on a metal and otherwise 0.03, and energies are extrapolated to none. At each density, rigid molecules with extended chains were packed from random starts, the learned potential PET-MAD-S with D3 relaxed and varied the best of those, and DFT relaxed the lowest few. The free molecule is the lowest of up to four conformers, with its chain extended. A second search on the potential began from the lowest arrangements of the heads and their protons that it had found with ethyl tails.", "known_errors": "This kind of calculation missed our marks against measured monolayers, each of which was compared at its measured density, or else at the one with the lowest energy per molecule. For 33 layers the change of work function was off by 0.5 to 0.6 eV (69 to 87%, by the functional), mostly too negative, which is about as poor as guessing one value. Only 8 of those were measured from a clean face, and there rev-vdW-DF2 was off by 0.4 eV (56%). The tilts of 22 were off by 23° (109%), mostly too large. The thicknesses of 13 were off by 18%, and the densities of 18 by 19%, both mostly too small. The energies are unchecked. A second, harder search of 55 random layers found a packing over 0.1 eV lower for 3 of them, by up to 0.3 eV (16%). It moved their changes of work function, which depend strongly on the packing, by about 0.14 eV (12%) on average, and by up to 1.6 eV. Finer k-points moved 16 layers' energies by at most 0.02 eV (0.3% on average). The layer is a perfect crystal with at most three molecules in its cell, on a flat face. So small a cell can space the heads unevenly, which overstates a layer's crowding. A real layer has disordered chains, domains and pinholes, and may rebuild the face, as thiolates do on Cu, Ag and Au by binding adatoms. The search started from the stated form of the head, with acidic protons free to move, so another form may be lower. No barrier to forming the layer, or to its falling apart, was calculated. The energies leave out the entropy that a gas loses on binding, and any solvent, so they don't by themselves say which density forms. ", "face": {"name": "bare wurtzite ZnO(10-10)", "made": "The slab was cut from the bulk crystal, with 4 bilayers, of which the lowest 2 are held. Its back is bare and relaxed. It keeps the lattice constants of r²SCAN+rVV10, and was relaxed again in each layer's own cell."}, "molecule": {"formula": "C₈H₁₈O", "smiles": "OCCCCCCCC", "R": "octyl"}, "equation": "R–OH → RO* + H*", "notation": "* marks what is on the face, and a negative energy is downhill from the clean face and the gas. The H* is on one of the face's anions. A tilt is from the face's normal, and the thickness runs from the clean face's highest atom to each molecule's highest, both other than H, and is averaged over the cell's molecules. The change of work function is that of the vacuum level over the face, against that under the slab. It leaves out band bending.", "layers": [{"molecules_per_nm²": 4.47, "area_per_molecule_Å²": 22.3, "molecules_in_the_cell": 3, "k_points": "2×3", "energy_of_the_equation_per_molecule_eV": {"rev-vdW-DF2": -1.94, "r²SCAN+rVV10": -2.07, "optB88-vdW": -2.29, "BEEF-vdW": -1.55}, "energy_per_area_in_rev-vdW-DF2_eV_per_nm²": -8.7, "change_of_work_function_eV": {"rev-vdW-DF2": -1.0, "r²SCAN+rVV10": -0.95, "optB88-vdW": -1.0, "BEEF-vdW": -0.91}, "tilt_of_each_tail_degrees": [40, 42, 43], "thickness_Å": 9.1, "gauche_bonds_within_the_cell's_tails": 0, "each_molecule's_bonds_to_the_face_Å": ["O–Zn 1.93", "O–Zn 2.03", "O–Zn 1.94"], "packings_relaxed_with_the_potential": 473, "DFT's_other_packings_above_it_eV_per_molecule": [0.05, 0.08], "notes_on_the_results": {"doubts": ["Protons moved as it relaxed. In each cell the molecules have given 2 to the face, where by the equation they give 3. The values are of the relaxed structure."]}}, {"molecules_per_nm²": 3.98, "area_per_molecule_Å²": 25.1, "molecules_in_the_cell": 2, "k_points": "2×3", "energy_of_the_equation_per_molecule_eV": {"rev-vdW-DF2": -1.96, "r²SCAN+rVV10": -2.09, "optB88-vdW": -2.3, "BEEF-vdW": -1.59}, "energy_per_area_in_rev-vdW-DF2_eV_per_nm²": -7.8, "change_of_work_function_eV": {"rev-vdW-DF2": -0.97, "r²SCAN+rVV10": -0.93, "optB88-vdW": -0.97, "BEEF-vdW": -0.9}, "tilt_of_each_tail_degrees": [48, 47], "thickness_Å": 8.4, "gauche_bonds_within_the_cell's_tails": 0, "each_molecule's_bonds_to_the_face_Å": ["O–Zn 1.93", "O–Zn 2.04"], "packings_relaxed_with_the_potential": 428, "DFT's_other_packings_above_it_eV_per_molecule": [0.12, 0.14], "notes_on_the_results": {"doubts": ["Protons moved as it relaxed. In each cell the molecules have given 1 to the face, where by the equation they give 2. The values are of the relaxed structure."]}}, {"molecules_per_nm²": 2.98, "area_per_molecule_Å²": 33.5, "molecules_in_the_cell": 1, "k_points": "3×3", "energy_of_the_equation_per_molecule_eV": {"rev-vdW-DF2": -1.96, "r²SCAN+rVV10": -2.1, "optB88-vdW": -2.28, "BEEF-vdW": -1.58}, "energy_per_area_in_rev-vdW-DF2_eV_per_nm²": -5.8, "change_of_work_function_eV": {"rev-vdW-DF2": -0.75, "r²SCAN+rVV10": -0.7, "optB88-vdW": -0.74, "BEEF-vdW": -0.64}, "tilt_of_each_tail_degrees": [60], "thickness_Å": 6.6, "gauche_bonds_within_the_cell's_tails": 0, "each_molecule's_bonds_to_the_face_Å": ["O–Zn 1.93"], "packings_relaxed_with_the_potential": 220, "DFT's_other_packings_above_it_eV_per_molecule": [0.04, 0.05]}], "between_the_densities": {"molecules_per_nm²_with_the_lowest_energy_per_molecule": {"rev-vdW-DF2": 3.98, "r²SCAN+rVV10": 2.98, "optB88-vdW": 3.98, "BEEF-vdW": 3.98}, "one_density_is_within_0.05_eV_of_the_lowest_in_every_method": true, "energy_of_each_added_molecule_eV": {"from 2.98 to 3.98 per nm²": {"rev-vdW-DF2": -2.0, "r²SCAN+rVV10": -2.1, "optB88-vdW": -2.3, "BEEF-vdW": -1.6}, "from 3.98 to 4.47 per nm²": {"rev-vdW-DF2": -1.8, "r²SCAN+rVV10": -1.9, "optB88-vdW": -2.2, "BEEF-vdW": -1.2}}, "note": "An added molecule's energy is a small difference between two layers, which magnifies their errors several times."}, "structure_of_one_layer": {"molecules_per_nm²": 4.47, "cell_Å": [[12.903, 0.0, 0.0], [0.0, 5.196, 0.0], [0.0, 0.0, 42.0]], "atoms_Å": ["Zn 1.61 0.16 1.34 held", "O 1.61 1.97 1.00 held", "Zn 12.90 2.58 1.82 held", "O 12.90 4.54 1.96 held", "Zn -0.00 5.18 3.88 held", "O 0.00 1.94 3.77 held", "Zn 1.62 2.56 4.68 held", "O 1.61 4.53 4.76 held", "Zn 1.63 5.15 6.65", "O 1.64 1.94 6.59", "Zn 0.03 2.54 7.53", "O 0.01 4.53 7.59", "Zn -0.04 5.13 9.49", "O 12.91 1.91 9.42", "Zn 1.58 2.50 10.55", "O 1.62 4.48 10.45", "Zn 4.83 0.16 1.34 held", "O 4.84 1.97 1.00 held", "Zn 3.22 2.58 1.82 held", "O 3.22 4.54 1.96 held", "Zn 3.22 5.18 3.88 held", "O 3.23 1.94 3.77 held", "Zn 4.84 2.56 4.68 held", "O 4.84 4.53 4.76 held", "Zn 4.85 5.16 6.66", "O 4.84 1.95 6.61", "Zn 3.23 2.54 7.62", "O 3.24 4.53 7.63", "Zn 3.28 5.15 9.51", "O 3.21 1.94 9.52", "Zn 4.84 2.60 10.49", "O 4.85 4.53 10.51", "Zn 8.06 0.16 1.34 held", "O 8.06 1.97 1.00 held", "Zn 6.45 2.58 1.82 held", "O 6.45 4.54 1.96 held", "Zn 6.45 5.18 3.88 held", "O 6.45 1.94 3.77 held", "Zn 8.07 2.56 4.68 held", "O 8.06 4.53 4.76 held", "Zn 8.05 5.15 6.66", "O 8.03 1.94 6.58", "Zn 6.45 2.53 7.62", "O 6.45 4.53 7.63", "Zn 6.44 5.15 9.51", "O 6.47 1.94 9.52", "Zn 8.07 2.50 10.61", "O 8.07 4.48 10.48", "Zn 11.28 0.16 1.34 held", "O 11.29 1.97 1.00 held", "Zn 9.68 2.58 1.82 held", "O 9.67 4.54 1.96 held", "Zn 9.68 5.18 3.88 held", "O 9.68 1.94 3.77 held", "Zn 11.29 2.56 4.68 held", "O 11.29 4.53 4.76 held", "Zn 11.29 5.15 6.66", "O 11.29 1.94 6.59", "Zn 9.64 2.54 7.53", "O 9.67 4.53 7.60", "Zn 9.74 5.14 9.51", "O 9.62 1.91 9.42", "Zn 11.26 2.66 10.09", "O 11.30 4.51 10.45", "O 8.49 1.23 12.00", "C 8.06 1.24 13.35", "C 7.80 2.63 13.91", "C 7.26 2.57 15.34", "C 6.91 3.93 15.94", "C 6.27 3.82 17.33", "C 5.89 5.17 17.94", "C 5.27 5.05 19.33", "C 4.89 6.40 19.93", "H 7.13 0.64 13.45", "H 8.84 0.73 13.97", "H 7.07 3.14 13.25", "H 8.74 3.23 13.87", "H 7.99 2.06 15.99", "H 6.36 1.93 15.36", "H 7.82 4.57 16.00", "H 6.21 4.47 15.26", "H 5.37 3.19 17.26", "H 6.96 3.29 18.01", "H 6.79 5.82 17.99", "H 5.19 5.70 17.27", "H 4.38 4.40 19.28", "H 5.98 4.54 20.00", "H 5.77 7.06 20.04", "H 4.17 6.93 19.29", "H 4.43 6.29 20.93", "O 5.01 1.31 12.05", "C 4.28 1.26 13.30", "C 3.92 2.65 13.78", "C 3.21 2.58 15.14", "C 2.83 3.94 15.71", "C 2.10 3.83 17.05", "C 1.71 5.18 17.65", "C 1.01 5.06 19.01", "C 0.62 6.41 19.60", "H 3.36 0.67 13.15", "H 4.92 0.75 14.04", "H 3.26 3.14 13.04", "H 4.83 3.27 13.86", "H 3.86 2.06 15.86", "H 2.31 1.95 15.04", "H 3.74 4.56 15.83", "H 2.19 4.48 14.99", "H 1.19 3.21 16.92", "H 2.74 3.28 17.77", "H 2.62 5.81 17.77", "H 1.06 5.73 16.95", "H 0.10 4.43 18.89", "H 1.66 4.52 19.71", "H 1.52 7.03 19.79", "H -0.03 6.98 18.91", "H 0.09 6.30 20.56", "O 1.43 1.23 12.01", "C 0.34 1.23 12.93", "C -0.07 2.62 13.40", "C -0.99 2.56 14.62", "C -1.34 3.92 15.21", "C -2.08 3.82 16.54", "C -2.41 5.17 17.18", "C -3.10 5.04 18.54", "C -3.44 6.39 19.18", "H -0.54 0.70 12.50", "H 0.66 0.64 13.82", "H -0.56 3.18 12.58", "H 0.85 3.19 13.66", "H -0.49 1.95 15.40", "H -1.92 2.01 14.36", "H -0.41 4.50 15.36", "H -1.95 4.50 14.48", "H -3.02 3.24 16.41", "H -1.47 3.22 17.25", "H -1.48 5.75 17.30", "H -3.05 5.75 16.50", "H -4.02 4.44 18.43", "H -2.44 4.46 19.23", "H -2.53 6.98 19.36", "H -4.08 6.99 18.51", "H -3.96 6.27 20.13", "H 1.55 5.16 11.27", "H 8.21 5.16 11.29", "H 4.94 5.58 11.55"]}, "run_times": ["rev-vdW-DF2 relaxation of a molecule in VASP, with the learned potential PET-MAD-S choosing the steps, 2 runs (27 atoms): 233 to 370 s each on 32 vCPUs (AMD EPYC).", "single points of a molecule in VASP, in rev-vdW-DF2, optB88-vdW, BEEF-vdW (27 atoms): 374 s on 32 vCPUs (AMD EPYC).", "single points of a molecule in VASP, in r²SCAN+rVV10 (27 atoms): 314 s on 32 vCPUs (Intel Xeon).", "search over packings with the learned potential PET-MAD-S and D3, 12 runs (66 to 145 atoms): 359 to 1,534 s each on 32 vCPUs (AMD EPYC, Intel Xeon).", "rev-vdW-DF2 relaxation in VASP, with the learned potential PET-MAD-S choosing the steps, 12 runs (59 to 145 atoms): 232 to 1,289 s each on 32 vCPUs (AMD EPYC, Intel Xeon).", "single points in VASP, in rev-vdW-DF2, optB88-vdW, BEEF-vdW, 4 runs (59 to 145 atoms): 405 to 1,250 s each on 32 vCPUs (AMD EPYC).", "single points in VASP, in r²SCAN+rVV10, 6 runs (32 to 145 atoms): 607 to 3,056 s each on 32 vCPUs (AMD EPYC, Intel Xeon).", "single points in VASP, in rev-vdW-DF2, with spin, 3 runs (59 to 145 atoms): 310 to 734 s each on 32 vCPUs (AMD EPYC, Intel Xeon).", "rev-vdW-DF2 relaxation in VASP, with the learned potential PET-MAD-S choosing the steps, 6 runs (32 to 48 atoms): 331 to 670 s each on 16 vCPUs (AMD EPYC).", "single points in VASP, in rev-vdW-DF2, optB88-vdW, BEEF-vdW, 2 runs (32 to 48 atoms): 844 to 1,157 s each on 16 vCPUs (AMD EPYC, Intel Xeon).", "search over packings with the learned potential PET-MAD-S and D3, 6 runs (41 to 59 atoms): 109 to 392 s each on 16 vCPUs (AMD EPYC, Intel Xeon)."]}